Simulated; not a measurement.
{"material": "Pa-3 RuS₂(100) on Fd-3m Si(100)", "family": "junctions of semiconductors and insulators", "design": {"substrate": "Si", "film": "RuS2", "fit": 1}, "method": "One abrupt interface between two stoichiometric slabs in vacuum, at 0 K, with the film strained to the substrate. Indices are on the axes of each space group's standard setting. Each crystal was relaxed beforehand in r²SCAN+rVV10 in VASP. The learned potential PET-MAD ranked its faces and endings, and with D3 chose the arrangement, and but for magnetic metals and some other magnets set the film's thinning and inner displacements and each slab's far face, which DFT holds as they are. r²SCAN+rVV10 in our DFT code (PAW, 480 eV, dipole correction) relaxed up to 6 Å on each side of the interface, and the same atoms of each slab alone, for up to three pairs of endings. The values are those of the pair with the highest work of separation less the cost of its two cuts, which is the potential's less what the bare slabs gain in DFT. Band edges are those of the unstrained bulk crystals in HSE06, plus any spin–orbit shift from r²SCAN in VASP, lined up by the atoms' potentials in each slab's middle, and followed to the interface along any field there.", "check_against_measurements": {"summary": "The valence offsets were compared with published measurements on 103 pairs, whatever face was measured, and the conduction offsets on 40, many of them derived from measured gaps. They were 0.91 and 0.93 eV off (root mean square). Half of the valence offsets were within 0.38 eV, but 19 missed by over 1 eV, and the worst by 3.9 eV. Sorted afterwards, those with a face that is said to be made neutral by a partly filled plane, or with a warning of a field, did no better than predicting no change, and those with a gap of over 6 eV were about 1.2 eV off. The work and the dipole are unchecked. About a fifth of the library was added after this comparison: most of its magnets, ordered alloys and semimetals, every crystal of over 24 atoms, and those with Pr, Nd or a noble gas.", "properties": {"valence offset": {"bar": "missed, with a mean error in a change of 0.92 eV, against a bar of 0.35 and 1.76 for predicting no change", "least_change_taken_as_resolved": "0.95 eV"}, "conduction offset": {"bar": "missed, with a mean error in a change of 0.70 eV, against a bar of 0.35 and 1.42 for predicting no change", "least_change_taken_as_resolved": "0.95 eV"}}}, "known_limit": "Our DFT code often warns that a k-mesh, which is shifted off Γ, lacks the crystal's symmetry. For 107 bulk crystals with that warning, the HSE06 gaps were within 0.1 eV of VASP's. Its effect on the slabs is untested.", "warnings": ["Nothing tests how far the two crystals would react in time, or whether this interface could be grown. Other faces, endings or oxygen contents can give very different values."], "caution": "Some of these results are doubtful; see the notes after them.", "substrate": {"formula": "Si", "space_group": "Fd-3m", "lattice_lengths_A": [5.431, 5.431, 5.431], "face": "(100)", "cells_in_the_ending": 1, "outer_planes_before_relaxing": "Si, Si at 1.4 Å, Si at 2.7 Å", "hse06_gap_eV": 1.12, "r2scan_rvv10_gap_without_spin_orbit_coupling_eV": 0.72, "spin_orbit_coupling_included": false, "bare_ionisation_energy_eV": 5.26, "bare_electron_affinity_eV": 4.14}, "film": {"formula": "RuS2", "space_group": "Pa-3", "lattice_lengths_A": [5.618, 5.618, 5.618], "face": "(100)", "cells_in_the_ending": 1, "outer_planes_before_relaxing": "S₂, Ru₂ at 0.6 Å, S₂ at 1.3 Å, S₂ at 2.8 Å", "on_the_relaxed_bare_face": "each element's outermost atom lies at a depth of 0.0 Å for S and 0.8 Å for Ru", "note": "The lattice lengths are the unstrained crystal's, and the bare levels the strained film's.", "hse06_gap_eV": 1.75, "r2scan_rvv10_gap_without_spin_orbit_coupling_eV": 0.89, "spin_orbit_coupling_included": true, "bare_ionisation_energy_eV": 6.04, "bare_electron_affinity_eV": 4.29}, "fit": "1 cell of RuS₂(100) on 2 of Si(100), with [001] along [001], in 29.5 Å² and 86 atoms; the film is strained by −3.3% and −3.3% in the plane and +1.3% along its normal", "values": {"valence_offset_eV": -0.87, "conduction_offset_eV": -0.23, "work_of_separation_J_per_m2": 1.75, "shortest_distance_across_A": 2.4, "interface_dipole_eV": -0.09, "alignment": "staggered (type II), with the lower conduction edge in RuS₂ and the higher valence edge in Si"}, "standard_errors": {}, "definitions": {"valence_offset_eV": "The film's valence edge less the substrate's.", "conduction_offset_eV": "The film's conduction edge less the substrate's.", "work_of_separation_J_per_m2": "The energy to part the interface into two relaxed slabs, with the film still strained.", "shortest_distance_across_A": "The shortest distance between an atom of the substrate and one of the film.", "interface_dipole_eV": "How far joining raises the film's levels against the substrate's, from where a common vacuum level puts them."}, "search": ["the learned potential PET-MAD, with D3's dispersion, relaxed 32 placings, and has a work of separation of 2.17 J/m² for this one", "Si ends, before relaxing and in one cell of its face, in Si, Si at 1.4 Å, Si at 2.7 Å", "RuS₂ ends, before relaxing and in one cell of its face, in S₂, Ru₂ at 0.6 Å, S₂ at 1.3 Å, S₂ at 2.8 Å", "the far face of Si, away from the interface, is capped with hydrogen, which the count of atoms includes"], "other_endings": [], "bonding": "shortest distance across 2.40 Å (Ru–Si, the film's atom first); contacts within 1.17 times their covalent radii and 0.7 Å of both atoms' shortest: Ru–Si 6.8 per nm² at 2.40–2.46 Å", "structure": {"cell_A": [[3.84, 3.84, 0.0], [-3.84, 3.84, 0.0], [0.0, 0.0, 60.48]], "symbols": "Si Si Si Si Si Si Si Si Si Si Si Si Si Si Si Si Si H H Si Si Si Si Si Si Si Si Si Si Si Si Si Si Si Si Si H H S S Ru Ru S S S S Ru Ru S S S S Ru Ru S S S S Ru Ru S S S S Ru Ru S S S S Ru Ru S S S S Ru Ru S S S S Ru Ru S S", "substrate_atoms": 38, "positions_from_the_learned_potential_A": [[1.92, 2.22, 8.7], [-0.0, 1.9, 9.99], [0.0, 7.66, 11.35], [-1.92, 3.84, 12.71], [-1.92, 5.76, 14.06], [0.0, 1.92, 15.42], [0.0, 0.0, 16.78], [-1.92, 3.84, 18.14], [-1.92, 5.76, 19.49], [0.0, 1.92, 20.85], [-3.84, 3.84, 22.21], [-1.92, 3.84, 23.57], [-1.92, 5.76, 24.92], [-0.0, 1.92, 26.24], [-0.01, 0.07, 27.66], [-1.92, 3.85, 29.01], [-1.25, 5.74, 30.29], [1.91, 3.69, 8.48], [-1.92, 5.5, 7.33], [-1.92, 2.22, 8.7], [-0.0, 5.74, 9.99], [0.0, 3.82, 11.35], [1.92, 3.84, 12.71], [1.92, 5.76, 14.06], [0.0, 5.76, 15.42], [0.0, 3.84, 16.78], [1.92, 3.84, 18.14], [-1.92, 1.92, 19.49], [0.0, 5.76, 20.85], [0.0, 3.84, 22.21], [1.92, 3.84, 23.57], [1.92, 5.76, 24.92], [-0.0, 5.76, 26.33], [0.0, 3.76, 27.65], [1.91, 3.85, 29.04], [1.23, 5.8, 30.27], [-1.93, 3.69, 8.48], [1.92, 5.5, 7.33], [-1.3, 5.5, 53.15], [-2.12, 2.48, 53.15], [-0.24, 3.57, 52.39], [-0.21, 7.38, 52.4], [0.86, 1.65, 51.86], [1.7, 4.64, 51.86], [-0.18, 6.6, 50.34], [-1.03, 3.6, 50.34], [1.74, 5.55, 49.68], [-2.08, 5.53, 49.67], [-0.17, 0.63, 49.01], [0.68, 3.62, 49.01], [-1.24, 5.54, 47.48], [-2.08, 2.55, 47.48], [-0.17, 3.62, 46.82], [-0.17, 7.46, 46.82], [0.91, 1.7, 46.17], [1.75, 4.69, 46.17], [-0.17, 6.61, 44.63], [-1.02, 3.62, 44.63], [1.75, 5.54, 43.98], [-2.09, 5.54, 43.98], [-0.16, 0.63, 43.32], [0.68, 3.62, 43.32], [-1.24, 5.54, 41.79], [-2.08, 2.55, 41.79], [-0.17, 3.62, 41.13], [-0.17, 7.46, 41.13], [0.91, 1.7, 40.48], [1.75, 4.69, 40.48], [-0.17, 6.61, 38.94], [-1.02, 3.62, 38.94], [1.75, 5.54, 38.29], [-2.09, 5.54, 38.29], [-0.16, 0.63, 37.63], [0.68, 3.62, 37.63], [-1.24, 5.54, 36.09], [-2.08, 2.55, 36.1], [-0.17, 3.62, 35.45], [-0.17, 7.46, 35.45], [0.9, 1.7, 34.78], [1.75, 4.68, 34.79], [-0.15, 6.62, 33.2], [-1.02, 3.62, 33.19], [1.77, 5.51, 32.62], [-2.08, 5.57, 32.6], [-0.14, 0.66, 31.96], [0.69, 3.61, 31.97]], "relaxed_positions_A": [[1.92, 2.22, 8.7], [-0.0, 1.9, 9.99], [0.0, 7.66, 11.35], [-1.92, 3.84, 12.71], [-1.92, 5.76, 14.06], [0.0, 1.92, 15.42], [0.0, 0.0, 16.78], [-1.92, 3.84, 18.14], [-1.92, 5.76, 19.49], [0.0, 1.92, 20.85], [-3.84, 3.84, 22.21], [-1.92, 3.84, 23.57], [-1.92, 5.76, 24.92], [-0.0, 1.94, 26.24], [0.01, 0.1, 27.66], [-1.91, 3.87, 29.03], [-1.17, 5.81, 30.3], [1.91, 3.69, 8.48], [-1.92, 5.5, 7.33], [-1.92, 2.22, 8.7], [-0.0, 5.74, 9.99], [0.0, 3.82, 11.35], [1.92, 3.84, 12.71], [1.92, 5.76, 14.06], [0.0, 5.76, 15.42], [0.0, 3.84, 16.78], [1.92, 3.84, 18.14], [-1.92, 1.92, 19.49], [0.0, 5.76, 20.85], [0.0, 3.84, 22.21], [1.92, 3.84, 23.57], [1.92, 5.76, 24.92], [0.0, 5.78, 26.33], [0.01, 3.81, 27.65], [1.92, 3.87, 29.01], [1.26, 5.83, 30.3], [-1.93, 3.69, 8.48], [1.92, 5.5, 7.33], [-1.31, 5.32, 53.18], [-2.14, 2.3, 53.18], [-0.26, 3.39, 52.42], [-0.23, 7.2, 52.42], [0.85, 1.47, 51.89], [1.69, 4.46, 51.89], [-0.2, 6.41, 50.37], [-1.05, 3.42, 50.37], [1.73, 5.36, 49.7], [-2.1, 5.35, 49.7], [-0.19, 0.45, 49.04], [0.67, 3.44, 49.04], [-1.25, 5.36, 47.51], [-2.1, 2.37, 47.51], [-0.18, 3.44, 46.85], [-0.18, 7.28, 46.85], [0.89, 1.52, 46.2], [1.73, 4.51, 46.2], [-0.19, 6.43, 44.66], [-1.03, 3.44, 44.66], [1.74, 5.36, 44.01], [-2.1, 5.36, 44.01], [-0.18, 0.45, 43.35], [0.66, 3.44, 43.35], [-1.25, 5.36, 41.82], [-2.1, 2.37, 41.82], [-0.18, 3.44, 41.16], [-0.18, 7.28, 41.16], [0.89, 1.52, 40.51], [1.73, 4.51, 40.51], [-0.19, 6.43, 38.97], [-1.03, 3.44, 38.97], [1.74, 5.36, 38.32], [-2.1, 5.36, 38.32], [-0.18, 0.45, 37.66], [0.66, 3.44, 37.66], [-1.25, 5.36, 36.13], [-2.1, 2.37, 36.13], [-0.19, 3.44, 35.47], [-0.18, 7.27, 35.49], [0.89, 1.53, 34.83], [1.73, 4.51, 34.84], [-0.17, 6.45, 33.27], [-1.02, 3.45, 33.23], [1.75, 5.34, 32.6], [-2.1, 5.37, 32.54], [-0.18, 0.53, 32.06], [0.62, 3.45, 31.92]], "largest_force_eV_per_A": 0.057}, "notes_on_the_results": {"warnings": ["The joined cell has next to no gap in r²SCAN, so the offsets depend on how the states there are filled."]}, "run_times": ["structure search with the learned potential PET-MAD and D3 (86 atoms): 155 s on 16 vCPUs (AMD EPYC).", "r²SCAN+rVV10 potentials and edges of a bulk crystal in our DFT code, 2 runs (2 to 12 atoms): 5 s each on 16 vCPUs (AMD EPYC, Intel Xeon).", "HSE06 band edges of a bulk crystal in our DFT code, 2 runs (2 to 12 atoms): 6 to 9 s each on 16 vCPUs (AMD EPYC, Intel Xeon).", "r²SCAN+rVV10 relaxation of a slab in our DFT code, 3 runs (38 to 86 atoms): 50 to 273 s each on 16 vCPUs (AMD EPYC).", "r²SCAN+rVV10 single point of a slab in our DFT code, 3 runs (38 to 86 atoms): 13 to 53 s each on 16 vCPUs (AMD EPYC)."]}